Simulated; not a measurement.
{"material": "P6₃mc CdSe(11-20) on Cmme Pb₂OClF(001)", "family": "junctions of semiconductors and insulators", "design": {"substrate": "Pb2OClF", "film": "CdSe", "fit": 1}, "method": "One abrupt interface between two stoichiometric slabs in vacuum, at 0 K, with the film strained to the substrate. Indices are on the axes of each space group's standard setting. Each crystal was relaxed beforehand in r²SCAN+rVV10 in VASP. The learned potential PET-MAD ranked its faces and endings, and with D3 chose the arrangement, and but for magnetic metals and some other magnets set the film's thinning and inner displacements and each slab's far face, which DFT holds as they are. r²SCAN+rVV10 in our DFT code (PAW, 480 eV, dipole correction) relaxed up to 6 Å on each side of the interface, and the same atoms of each slab alone, for up to three pairs of endings. The values are those of the pair with the highest work of separation less the cost of its two cuts, which is the potential's less what the bare slabs gain in DFT. Band edges are those of the unstrained bulk crystals in HSE06, plus any spin–orbit shift from r²SCAN in VASP, lined up by the atoms' potentials in each slab's middle, and followed to the interface along any field there.", "check_against_measurements": {"summary": "The valence offsets were compared with published measurements on 103 pairs, whatever face was measured, and the conduction offsets on 40, many of them derived from measured gaps. They were 0.91 and 0.93 eV off (root mean square). Half of the valence offsets were within 0.38 eV, but 19 missed by over 1 eV, and the worst by 3.9 eV. Sorted afterwards, those with a face that is said to be made neutral by a partly filled plane, or with a warning of a field, did no better than predicting no change, and those with a gap of over 6 eV were about 1.2 eV off. The work and the dipole are unchecked. About a fifth of the library was added after this comparison: most of its magnets, ordered alloys and semimetals, every crystal of over 24 atoms, and those with Pr, Nd or a noble gas.", "properties": {"valence offset": {"bar": "missed, with a mean error in a change of 0.92 eV, against a bar of 0.35 and 1.76 for predicting no change", "least_change_taken_as_resolved": "0.95 eV"}, "conduction offset": {"bar": "missed, with a mean error in a change of 0.70 eV, against a bar of 0.35 and 1.42 for predicting no change", "least_change_taken_as_resolved": "0.95 eV"}}}, "known_limit": "Our DFT code often warns that a k-mesh, which is shifted off Γ, lacks the crystal's symmetry. For 107 bulk crystals with that warning, the HSE06 gaps were within 0.1 eV of VASP's. Its effect on the slabs is untested.", "warnings": ["Nothing tests how far the two crystals would react in time, or whether this interface could be grown. Other faces, endings or oxygen contents can give very different values."], "caution": "Some of these results are doubtful; see the notes after them.", "substrate": {"formula": "Pb2OClF", "space_group": "Cmme", "lattice_lengths_A": [5.727, 12.467, 5.735], "face": "(001)", "cells_in_the_ending": 1, "outer_planes_before_relaxing": "F, Pb₂Cl at 1.6 Å, O₂ at 2.9 Å (the cut goes through a plane of F₂, and leaves it partly filled, with F)", "on_the_relaxed_bare_face": "each element's outermost atom lies at a depth of 0.0 Å for F, 1.4 Å for Pb, 1.5 Å for Cl and 2.6 Å for O", "hse06_gap_eV": 3.34, "r2scan_rvv10_gap_without_spin_orbit_coupling_eV": 2.87, "spin_orbit_coupling_included": true, "bare_ionisation_energy_eV": 7.15, "bare_electron_affinity_eV": 3.81}, "film": {"formula": "CdSe", "space_group": "P6_3mc", "lattice_lengths_A": [4.328, 4.328, 7.049], "face": "(11-20)", "cells_in_the_ending": 1, "outer_planes_before_relaxing": "Cd₂Se₂, Cd₂Se₂ at 2.2 Å", "on_the_relaxed_bare_face": "each element's outermost atom lies at a depth of 0.0 Å for Se and 0.7 Å for Cd", "note": "The lattice lengths are the unstrained crystal's, and the bare levels the strained film's.", "hse06_gap_eV": 1.46, "r2scan_rvv10_gap_without_spin_orbit_coupling_eV": 1.08, "spin_orbit_coupling_included": true, "bare_ionisation_energy_eV": 6.15, "bare_electron_affinity_eV": 4.7}, "fit": "2 cells of CdSe(11-20) on 3 of Pb₂OClF(001), with [0001] along [1-10], in 107.1 Å² and 208 atoms; the film is strained by +4.3% and −2.8% in the plane and −0.9% along its normal", "values": {"valence_offset_eV": 1.24, "conduction_offset_eV": -0.64, "work_of_separation_J_per_m2": 0.53, "shortest_distance_across_A": 2.27, "interface_dipole_eV": 0.25, "alignment": "straddling (type I), with the lower conduction edge in CdSe and the higher valence edge in CdSe"}, "standard_errors": {}, "definitions": {"valence_offset_eV": "The film's valence edge less the substrate's.", "conduction_offset_eV": "The film's conduction edge less the substrate's.", "work_of_separation_J_per_m2": "The energy to part the interface into two relaxed slabs, with the film still strained.", "shortest_distance_across_A": "The shortest distance between an atom of the substrate and one of the film.", "interface_dipole_eV": "How far joining raises the film's levels against the substrate's, from where a common vacuum level puts them."}, "search": ["the learned potential PET-MAD, with D3's dispersion, relaxed 32 placings, and has a work of separation of 0.52 J/m² for this one", "Pb₂OClF ends, before relaxing and in one cell of its face, in F, Pb₂Cl at 1.6 Å, O₂ at 2.9 Å (the cut goes through a plane of F₂, and leaves it partly filled, with F)", "CdSe ends, before relaxing and in one cell of its face, in Cd₂Se₂, Cd₂Se₂ at 2.2 Å"], "other_endings": [], "bonding": "shortest distance across 2.27 Å (Cd–F, the film's atom first); contacts within 1.17 times their covalent radii and 0.7 Å of both atoms' shortest: Cd–F 2.8 per nm² at 2.27–2.34 Å, Cd–Cl 0.9 per nm² at 2.79 Å", "structure": {"cell_A": [[-2.863, 6.234, 0.0], [-14.316, -6.234, 0.0], [0.0, 0.0, 60.48]], "symbols": "F Cl Pb Pb O O Pb Pb Cl F F Cl Pb Pb O O Pb Pb Cl F F Cl Pb Pb O O Pb Pb Cl F F Cl Pb Pb O O Pb Pb Cl F F Cl Pb Pb O O Pb Pb Cl F F Cl Pb Pb O O Pb Pb Cl F F Cl Pb Pb O O Pb Pb Cl F F Cl Pb Pb O O Pb Pb Cl F F Cl Pb Pb O O Pb Pb Cl F F Cl Pb Pb O O Pb Pb Cl F F Cl Pb Pb O O Pb Pb Cl F F Cl Pb Pb O O Pb Pb Cl F Cd Cd Se Se Cd Cd Se Se Cd Cd Se Se Cd Cd Se Se Cd Cd Se Se Cd Cd Se Se Cd Cd Se Se Cd Cd Se Se Cd Cd Se Se Cd Cd Se Se Cd Cd Se Se Cd Cd Se Se Cd Cd Se Se Cd Cd Se Se Cd Cd Se Se Cd Cd Se Se Cd Cd Se Se Cd Cd Se Se Cd Cd Se Se Cd Cd Se Se Cd Cd Se Se Cd Cd Se Se", "substrate_atoms": 120, "positions_from_the_learned_potential_A": [[-9.99, -0.02, 7.43], [-5.73, 3.12, 8.95], [-8.71, 1.28, 8.82], [-5.6, -1.28, 8.82], [-10.02, 0.0, 10.18], [-7.16, 0.0, 10.02], [-5.68, 4.93, 11.39], [-5.78, 1.3, 11.39], [-8.58, 3.13, 11.37], [-10.02, 0.0, 13.01], [-7.16, 0.0, 13.01], [-5.73, 3.12, 14.6], [-8.59, 1.3, 14.61], [-5.73, -1.3, 14.61], [-10.02, 0.0, 15.88], [-7.16, 0.0, 15.88], [-5.73, 4.93, 17.15], [-5.73, 1.3, 17.15], [-8.59, 3.12, 17.16], [-10.02, 0.0, 18.75], [-7.16, 0.0, 18.75], [-5.73, 3.12, 20.33], [-8.59, 1.3, 20.34], [-5.73, -1.3, 20.34], [-10.02, 0.0, 21.61], [-7.16, 0.0, 21.61], [-5.73, 4.93, 22.89], [-5.73, 1.3, 22.89], [-8.59, 3.12, 22.89], [-10.02, 0.0, 24.48], [-7.16, 0.0, 24.48], [-5.76, 3.12, 26.18], [-8.57, 1.31, 26.07], [-5.72, -1.23, 26.15], [-10.0, 0.01, 27.29], [-7.16, 0.06, 27.44], [-2.91, -1.18, 28.79], [-5.68, 1.39, 28.71], [-8.66, 3.26, 28.88], [-3.88, 0.54, 30.14], [-4.26, -0.02, 7.43], [-14.32, -3.11, 8.95], [-2.98, 1.28, 8.82], [-2.74, 4.95, 8.82], [-4.29, 0.0, 10.18], [-1.43, 0.0, 10.02], [-14.27, -1.3, 11.39], [-14.37, -4.93, 11.39], [-2.86, 3.13, 11.37], [-4.29, 0.0, 13.01], [-1.43, -0.0, 13.01], [-14.32, -3.12, 14.6], [-2.86, 1.3, 14.61], [-2.86, 4.93, 14.61], [-4.29, 0.0, 15.88], [-1.43, -0.0, 15.88], [-14.32, -1.3, 17.15], [-14.32, -4.93, 17.15], [-2.86, 3.12, 17.16], [-4.29, 0.0, 18.75], [-1.43, -0.0, 18.75], [-14.32, -3.12, 20.33], [-2.86, 1.3, 20.34], [-2.86, 4.93, 20.34], [-4.29, 0.0, 21.61], [-1.43, -0.0, 21.61], [-14.32, -1.3, 22.89], [-14.32, -4.93, 22.89], [-2.86, 3.12, 22.89], [-4.29, 0.0, 24.48], [-1.43, -0.0, 24.48], [-14.32, -3.22, 26.09], [-2.83, 1.31, 26.15], [-2.94, 4.93, 26.1], [-4.33, 0.08, 27.41], [-1.45, -0.01, 27.47], [-14.35, -1.38, 28.57], [-14.15, -4.97, 28.68], [-2.87, 3.16, 28.55], [-15.25, 0.25, 30.03], [-15.72, -0.02, 7.43], [-8.59, -3.11, 8.95], [-11.57, -4.95, 8.82], [-11.33, -1.28, 8.82], [-15.75, 0.0, 10.18], [-12.88, 0.0, 10.02], [-8.54, -1.3, 11.39], [-11.5, 1.3, 11.39], [-11.45, -3.1, 11.37], [-15.75, -0.0, 13.01], [-12.88, -0.0, 13.01], [-8.59, -3.12, 14.6], [-11.45, -4.93, 14.61], [-11.45, -1.3, 14.61], [-15.75, -0.0, 15.88], [-12.88, -0.0, 15.88], [-8.59, -1.3, 17.15], [-11.45, 1.3, 17.15], [-11.45, -3.12, 17.16], [-15.75, -0.0, 18.75], [-12.88, -0.0, 18.75], [-8.59, -3.12, 20.33], [-11.45, -4.93, 20.34], [-11.45, -1.3, 20.34], [-15.75, -0.0, 21.61], [-12.88, -0.0, 21.61], [-8.59, -1.3, 22.89], [-11.45, 1.3, 22.89], [-11.45, -3.12, 22.89], [-15.75, -0.0, 24.48], [-12.88, -0.0, 24.48], [-8.55, -3.04, 26.09], [-11.45, -4.96, 26.07], [-11.46, -1.32, 26.08], [-15.76, -0.05, 27.31], [-12.89, -0.04, 27.39], [-8.66, -1.28, 28.6], [-11.45, 1.27, 28.62], [-11.48, -3.18, 28.48], [-10.64, -0.45, 30.01], [-9.1, 2.34, 52.34], [-9.25, -1.49, 52.34], [-7.6, 0.36, 53.04], [-11.57, 2.33, 53.05], [-12.38, 1.21, 50.84], [-6.19, 0.17, 50.84], [-11.3, -1.22, 50.73], [-7.9, 4.01, 50.73], [-8.83, 2.76, 48.58], [-9.74, -1.39, 48.57], [-7.72, 0.35, 48.64], [-11.48, 2.45, 48.64], [-12.41, 1.23, 46.48], [-6.19, 0.19, 46.48], [-11.32, -1.19, 46.48], [-5.04, -2.19, 46.48], [-8.83, 2.78, 44.33], [-9.77, -1.37, 44.34], [-7.74, 0.37, 44.34], [-8.62, -3.75, 44.33], [-12.41, 1.23, 42.19], [-6.19, 0.19, 42.19], [-11.32, -1.19, 42.19], [-5.04, -2.19, 42.19], [-8.83, 2.78, 40.05], [-9.77, -1.37, 40.05], [-7.74, 0.37, 40.05], [-8.62, -3.75, 40.05], [-12.41, 1.23, 37.9], [-6.19, 0.19, 37.9], [-11.32, -1.19, 37.9], [-5.04, -2.19, 37.9], [-8.73, 2.83, 35.7], [-9.73, -1.34, 35.81], [-7.7, 0.38, 35.7], [-8.52, -3.69, 35.84], [-12.32, 1.3, 33.72], [-6.22, 0.15, 33.5], [-11.42, -1.18, 33.77], [-7.86, 4.02, 33.48], [-9.03, 2.58, 31.59], [-9.64, -1.23, 31.92], [-7.62, 0.38, 31.27], [-8.76, -3.68, 31.55], [-16.26, -0.78, 52.34], [-2.09, 1.63, 52.34], [-14.76, -2.76, 53.04], [-4.41, 5.45, 53.05], [-5.23, 4.32, 50.84], [-13.35, -2.94, 50.84], [-4.14, 1.9, 50.73], [-15.06, 0.9, 50.73], [-15.98, -0.36, 48.58], [-2.59, 1.73, 48.57], [-14.88, -2.77, 48.64], [-4.32, 5.57, 48.64], [-5.25, 4.34, 46.48], [-13.35, -2.92, 46.48], [-4.16, 1.93, 46.48], [-12.2, -5.31, 46.48], [-15.99, -0.33, 44.33], [-2.61, 1.75, 44.34], [-14.9, -2.75, 44.34], [-1.46, -0.63, 44.33], [-5.25, 4.34, 42.19], [-13.35, -2.92, 42.19], [-4.16, 1.93, 42.19], [-12.2, -5.31, 42.19], [-15.99, -0.33, 40.05], [-2.61, 1.75, 40.05], [-14.9, -2.75, 40.05], [-1.46, -0.63, 40.05], [-5.25, 4.34, 37.9], [-13.35, -2.92, 37.9], [-4.16, 1.93, 37.9], [-12.2, -5.31, 37.9], [-16.03, -0.38, 35.84], [-2.64, 1.71, 35.76], [-14.94, -2.79, 35.8], [-4.36, 5.56, 35.71], [-5.19, 4.34, 33.5], [-13.4, -3.03, 33.66], [-4.21, 1.88, 33.63], [-14.97, 0.92, 33.81], [-15.91, -0.65, 32.0], [-2.46, 1.56, 31.73], [-14.82, -2.95, 31.5], [-4.12, 5.47, 31.37]], "relaxed_positions_A": [[-9.99, -0.02, 7.43], [-5.73, 3.12, 8.95], [-8.71, 1.28, 8.82], [-5.6, -1.28, 8.82], [-10.02, 0.0, 10.18], [-7.16, 0.0, 10.02], [-5.68, 4.93, 11.39], [-5.78, 1.3, 11.39], [-8.58, 3.13, 11.37], [-10.02, 0.0, 13.01], [-7.16, 0.0, 13.01], [-5.73, 3.12, 14.6], [-8.59, 1.3, 14.61], [-5.73, -1.3, 14.61], [-10.02, 0.0, 15.88], [-7.16, 0.0, 15.88], [-5.73, 4.93, 17.15], [-5.73, 1.3, 17.15], [-8.59, 3.12, 17.16], [-10.02, 0.0, 18.75], [-7.16, 0.0, 18.75], [-5.73, 3.12, 20.33], [-8.59, 1.3, 20.34], [-5.73, -1.3, 20.34], [-10.02, 0.0, 21.61], [-7.16, 0.0, 21.61], [-5.73, 4.93, 22.89], [-5.73, 1.3, 22.89], [-8.59, 3.12, 22.89], [-10.02, 0.0, 24.48], [-7.16, 0.0, 24.48], [-5.77, 3.11, 26.17], [-8.57, 1.3, 26.06], [-5.72, -1.24, 26.13], [-10.0, -0.0, 27.28], [-7.16, 0.04, 27.41], [-2.91, -1.19, 28.77], [-5.68, 1.36, 28.68], [-8.66, 3.24, 28.86], [-3.89, 0.53, 30.13], [-4.26, -0.02, 7.43], [-14.32, -3.11, 8.95], [-2.98, 1.28, 8.82], [-2.74, 4.95, 8.82], [-4.29, 0.0, 10.18], [-1.43, 0.0, 10.02], [-14.27, -1.3, 11.39], [-14.37, -4.93, 11.39], [-2.86, 3.13, 11.37], [-4.29, 0.0, 13.01], [-1.43, 0.0, 13.01], [-14.32, -3.12, 14.6], [-2.86, 1.3, 14.61], [-2.86, 4.93, 14.61], [-4.29, 0.0, 15.88], [-1.43, 0.0, 15.88], [-14.32, -1.3, 17.15], [-14.32, -4.93, 17.15], [-2.86, 3.12, 17.16], [-4.29, 0.0, 18.75], [-1.43, 0.0, 18.75], [-14.32, -3.12, 20.33], [-2.86, 1.3, 20.34], [-2.86, 4.93, 20.34], [-4.29, 0.0, 21.61], [-1.43, 0.0, 21.61], [-14.32, -1.3, 22.89], [-14.32, -4.93, 22.89], [-2.86, 3.12, 22.89], [-4.29, 0.0, 24.48], [-1.43, 0.0, 24.48], [-14.33, -3.23, 26.08], [-2.83, 1.31, 26.14], [-2.94, 4.93, 26.09], [-4.33, 0.06, 27.39], [-1.45, -0.01, 27.46], [-14.35, -1.38, 28.54], [-14.16, -4.98, 28.67], [-2.85, 3.14, 28.55], [-15.24, 0.25, 30.01], [-15.72, -0.02, 7.43], [-8.59, -3.11, 8.95], [-11.57, -4.95, 8.82], [-11.33, -1.28, 8.82], [-15.75, 0.0, 10.18], [-12.88, 0.0, 10.02], [-8.54, -1.3, 11.39], [-11.5, 1.3, 11.39], [-11.45, -3.1, 11.37], [-15.75, 0.0, 13.01], [-12.88, 0.0, 13.01], [-8.59, -3.12, 14.6], [-11.45, -4.93, 14.61], [-11.45, -1.3, 14.61], [-15.75, 0.0, 15.88], [-12.88, 0.0, 15.88], [-8.59, -1.3, 17.15], [-11.45, 1.3, 17.15], [-11.45, -3.12, 17.16], [-15.75, 0.0, 18.75], [-12.88, 0.0, 18.75], [-8.59, -3.12, 20.33], [-11.45, -4.93, 20.34], [-11.45, -1.3, 20.34], [-15.75, 0.0, 21.61], [-12.88, 0.0, 21.61], [-8.59, -1.3, 22.89], [-11.45, 1.3, 22.89], [-11.45, -3.12, 22.89], [-15.75, 0.0, 24.48], [-12.88, 0.0, 24.48], [-8.55, -3.04, 26.08], [-11.45, -4.95, 26.06], [-11.46, -1.33, 26.06], [-15.76, -0.05, 27.29], [-12.89, -0.04, 27.37], [-8.66, -1.3, 28.58], [-11.45, 1.25, 28.6], [-11.48, -3.18, 28.47], [-10.64, -0.45, 30.0], [-9.09, 2.34, 52.33], [-9.24, -1.48, 52.32], [-7.6, 0.36, 53.03], [-11.56, 2.34, 53.04], [-12.38, 1.21, 50.83], [-6.19, 0.18, 50.83], [-11.29, -1.21, 50.72], [-7.89, 4.02, 50.72], [-8.82, 2.76, 48.57], [-9.74, -1.38, 48.56], [-7.72, 0.36, 48.63], [-11.47, 2.46, 48.63], [-12.4, 1.23, 46.47], [-6.18, 0.2, 46.47], [-11.32, -1.18, 46.47], [-5.04, -2.18, 46.47], [-8.82, 2.79, 44.32], [-9.76, -1.36, 44.33], [-7.74, 0.38, 44.33], [-8.61, -3.74, 44.32], [-12.4, 1.23, 42.18], [-6.18, 0.2, 42.18], [-11.32, -1.18, 42.18], [-5.04, -2.18, 42.18], [-8.82, 2.79, 40.04], [-9.76, -1.36, 40.04], [-7.74, 0.38, 40.04], [-8.61, -3.74, 40.04], [-12.4, 1.23, 37.89], [-6.18, 0.2, 37.89], [-11.32, -1.18, 37.89], [-5.04, -2.18, 37.89], [-8.72, 2.83, 35.68], [-9.72, -1.33, 35.8], [-7.69, 0.39, 35.69], [-8.51, -3.68, 35.84], [-12.32, 1.32, 33.72], [-6.21, 0.16, 33.48], [-11.42, -1.17, 33.77], [-7.86, 4.03, 33.45], [-9.02, 2.59, 31.55], [-9.64, -1.22, 31.9], [-7.62, 0.38, 31.25], [-8.75, -3.67, 31.54], [-16.25, -0.78, 52.33], [-2.08, 1.64, 52.32], [-14.75, -2.75, 53.03], [-4.4, 5.46, 53.04], [-5.22, 4.33, 50.83], [-13.35, -2.94, 50.83], [-4.13, 1.9, 50.72], [-15.05, 0.9, 50.72], [-15.98, -0.35, 48.57], [-2.58, 1.74, 48.56], [-14.88, -2.76, 48.63], [-4.31, 5.58, 48.63], [-5.24, 4.35, 46.47], [-13.34, -2.92, 46.47], [-4.16, 1.94, 46.47], [-12.19, -5.3, 46.47], [-15.98, -0.33, 44.32], [-2.6, 1.76, 44.33], [-14.9, -2.74, 44.33], [-1.46, -0.63, 44.32], [-5.24, 4.35, 42.18], [-13.34, -2.92, 42.18], [-4.16, 1.94, 42.18], [-12.19, -5.3, 42.18], [-15.98, -0.33, 40.04], [-2.6, 1.76, 40.04], [-14.9, -2.74, 40.04], [-1.46, -0.63, 40.04], [-5.24, 4.35, 37.89], [-13.34, -2.92, 37.89], [-4.16, 1.94, 37.89], [-12.19, -5.3, 37.89], [-16.03, -0.38, 35.83], [-2.64, 1.72, 35.74], [-14.94, -2.78, 35.8], [-4.36, 5.56, 35.7], [-5.2, 4.36, 33.47], [-13.39, -3.01, 33.66], [-4.2, 1.9, 33.6], [-14.96, 0.94, 33.81], [-15.9, -0.63, 31.99], [-2.47, 1.59, 31.67], [-14.81, -2.93, 31.5], [-4.11, 5.51, 31.37]], "largest_force_eV_per_A": 0.051}, "notes_on_the_results": {"warnings": ["Pb₂OClF's bare levels, and so the dipole, are those of its partly filled plane, and may be far from a real surface's. So may the line-up, where the crystals hardly bond.", "The joined cell has rearranged, moving an atom of F in Pb₂OClF by 3.4 Å, and another search could end elsewhere.", "Alone, the slab of Pb₂OClF has rearranged, moving an atom of F by 2.9 Å. Its bare levels are that slab's, and the work is measured against it."]}, "run_times": ["structure search with the learned potential PET-MAD and D3 (208 atoms): 562 s on 16 vCPUs (AMD EPYC).", "r²SCAN+rVV10 potentials and edges of a bulk crystal in our DFT code, 2 runs (4 to 10 atoms): 6 to 8 s each on 16 vCPUs (AMD EPYC).", "HSE06 band edges of a bulk crystal in our DFT code, 2 runs (4 to 10 atoms): 8 to 26 s each on 16 vCPUs (AMD EPYC, Intel Xeon).", "r²SCAN+rVV10 relaxation of a slab in our DFT code, 3 runs (88 to 208 atoms): 75 to 712 s each on 16 vCPUs (AMD EPYC).", "r²SCAN+rVV10 single point of a slab in our DFT code (208 atoms): 345 s on 60 vCPUs (Intel Xeon).", "r²SCAN+rVV10 single point of a slab in our DFT code, 2 runs (88 to 120 atoms): 119 to 148 s each on 16 vCPUs (AMD EPYC)."]}